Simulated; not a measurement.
{"formula": "In7S10", "space_group": "R32", "property": "surface energy and band edges", "of": {"face": "(1 0 -1 0)", "termination": "S, with S at 0.17 Å, In at 0.65 Å, half a plane of S at 1.36 Å, InS2 at 1.67 Å, S at 1.85 Å, In3S at 2.22 Å and S at 2.90 Å beneath it as cut"}, "method": {"name": "r²SCAN+rVV10 on a slab", "program": "dft"}, "notes": ["The cut isn't flat, but goes round some atoms.", "The cut breaks 3.4 In–S (2.50 to 2.51 Å) bonds per nm², for the two new faces together.", "The slab is bare and stoichiometric. A learned potential (PET-OMat) chose its cut and starting positions, from which r²SCAN+rVV10 relaxed it, with its middle held.", "The remaining notes are on the crystal's structure and ground state.", "The gap in r²SCAN+rVV10 is typically 20 to 30% too narrow, by our tests."], "caution": "Some of these results are doubtful; see the notes after them.", "structure": {"cell": {"a": 13.329, "c": 17.435}, "sites": [["In", "6c", 0, 0, 0.0782], ["In", "18f", -0.0034, 0.5718, 0.7475], ["In", "18f", 0.0937, 0.8954, 0.27], ["S", "6c", 0, 0, 0.3274], ["S", "9d", 0.3963, 0, 0], ["S", "9e", 0.8336, 0, 0.5], ["S", "18f", 0.0342, 0.5759, 0.3948], ["S", "18f", 0.0482, 0.1934, 0.1324]], "relaxed_in": "r²SCAN+rVV10", "starting_structure": "a guess, made by putting other elements into another crystal's structure, and relaxing or resizing it with learned potentials", "slab": {"atoms": 170, "thickness_A": 19.2, "surface_cell": {"a": 13.33, "b": 17.43, "gamma": 90.0}}}, "values": {"surface_energy_J_per_m2": null, "ionisation_energy_eV": null, "electron_affinity_eV": null}, "ground_state": {"method": "r²SCAN+rVV10", "program": "dft", "energy_above_hull_meV_per_atom": 64, "magnetic_order": "none"}, "notes_on_the_results": {"notes": ["More than 3.5 Å below the face, neighbouring atoms move 0.5 Å against each other as the slab relaxes, so it may no longer be a piece of this crystal. So its figures are unreliable, and none is given as a value."], "on_the_method": {"known_error": "None applies, since it gives no value."}}, "run_times": {"this_property": ["The learned potential PET-OMat, first guess at the structure, which DFT may not use (34 atoms): 9 s on 4 vCPUs (Intel Xeon).", "The learned potential PET-OMat, screening and relaxations of candidate slabs, 4 runs: from 2.8 min (at most 128 atoms, 1 face) to 7.4 min (at most 200 atoms, 4 faces) on 16 vCPUs (AMD EPYC), summing to 19 min.", "r²SCAN+rVV10 single point, 16 runs: from 17 s (34 atoms, 24 k-points) to 8.1 min (102 atoms, 30 k-points, cell with vacuum) on 16 vCPUs, summing to 34 min.", "r²SCAN+rVV10 relaxation in a fixed cell, 5 runs (cell with vacuum): from 59 s (68 atoms, 4 k-points, 6 steps) to 3.1 min (170 atoms, 2 k-points, 7 steps) on 16 vCPUs (AMD EPYC), summing to 11 min.", "r²SCAN+rVV10 single point with band energies, 3 runs: from 12 s (34 atoms, 3×3×3 k-mesh, bands at 1 k-point) to 8.7 min (170 atoms, 4 k-points, bands at 12 k-points, cell with vacuum) on 16 vCPUs (AMD EPYC), summing to 12 min.", "HSE06 single point with band energies (34 atoms, 3×3×3 k-mesh, bands at 1 k-point): 57 s on 32 vCPUs (AMD EPYC).", "HSE06 single point (68 atoms, 2 k-points, cell with vacuum): 1.7 min on 16 vCPUs (AMD EPYC).", "Together these used 21 vCPU-hours.", "These runs were for 5 cuts of its faces together."]}}